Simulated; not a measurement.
{"formula": "RaLa2CoS5", "space_group": "I4/mcm", "property": "magnetic ground state among collinear orders", "method": {"name": "r²SCAN", "program": "dft", "known_error": "On insulators without a U in our tests, it told rightly whether a magnet has a net moment or is an antiferromagnet in 124 of 135, missed measured ordered moments by 0.4 μB on average, and gave an order to 9 of 22 that really have none."}, "notes": ["The moments are spins alone, and a site's is that within a sphere whose radius is about 0.4 of its atom's shortest bond.", "A label such as S2 counts that element's sites, in the structure's order.", "The values with spin–orbit coupling rest on a further run, with no atom moved and the spins started along c. All the others leave it out.", "Nearly all the compounds of Ra from which the hull is built are copies of like elements' compounds, so a missing competing phase is likelier than usual."], "caution": "Some of these results are doubtful; see the notes after them.", "structure": {"cell": {"a": 8.029, "c": 13.708}, "sites": [["Ra", "4a", 0, 0, 0.25], ["La", "8h", 0.165, 0.665, 0], ["Co", "4b", 0, 0.5, 0.25], ["S", "4c", 0, 0, 0], ["S", "16l", 0.1449, 0.6449, 0.3639]], "relaxed_in": "r²SCAN", "starting_structure": "a guess, made by putting other elements into another crystal's structure, with its cell estimated from like compounds, by learned potentials and a fit to DFT's volumes"}, "values": {"magnetic_order": "antiferromagnetic", "kind_of_order_is_decided_in_this_method": true, "net_moment_μB_per_formula_unit": 0.0, "site_moments_μB": {"Co": [2.28, -2.28], "S2": [0.06, -0.06]}, "with_spin_orbit": {"sizes_of_spin_moments_μB": {"Co": 2.28}}, "without_it_on_the_same_k_points": {"sizes_of_spin_moments_μB": {"Co": 2.28}}, "list_of_orders": [{"order": "the ground state's order (spins opposed in all of the Co–Co pairs at 5.68 Å and all at 6.85 Å)", "energy_meV_per_magnetic_atom": -10.8}, {"order": "spins opposed in half of the Co–Co pairs at 5.68 Å and all at 6.85 Å", "energy_meV_per_magnetic_atom": -7.3}, {"order": "spins opposed in all of the Co–Co pairs at 5.68 Å and none at 6.85 Å", "energy_meV_per_magnetic_atom": -6.2}, {"order": "spins opposed in half of the Co–Co pairs at 5.68 Å and half at 6.85 Å", "energy_meV_per_magnetic_atom": -5.5}, {"order": "parallel spins", "energy_meV_per_magnetic_atom": 0}]}, "ground_state": {"method": "r²SCAN", "program": "dft", "energy_above_hull_meV_per_atom": 0}, "notes_on_the_results": {"notes": ["By their coarse meshes of k-points, the list's energies can be several meV off.", "Spins are opposed in all of the Co–Co pairs at 5.68 Å and in all at 6.85 Å. The spins form alternating (101) layers, 3.5 Å apart.", "This is the lowest state found from eight collinear starts. The list's distances and energies, per Co, are from rougher runs with fewer k-points, on the structure relaxed from parallel spins. With the full k-points, and relaxed only where that promised a gain, this state lies 10.8 meV per Co below parallel spins. Relaxing this order promised next to no gain, so its structure is the one to which the parallel start relaxed. The list leaves out further states, from −4.5 up.", "Without a U, the gap in r²SCAN of a compound with moments on an open d shell can be several times too narrow."]}}